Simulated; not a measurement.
{"reaction": "RhH(CO)3 + HCl → RhH2Cl(CO)3", "what": "Oxidative addition in the gas: the metal inserts into the Cl–H bond of HCl.", "about": "One reaction of two uncharged molecules in the gas. The first is a precursor for atomic layer or chemical vapour deposition, a fragment of one or the product of its earlier exchanges, and the other a co-reactant, etchant, by-product or radical that it may meet. Such reactions run where doses overlap, and are only analogues of those on a surface. The reaction was listed by rule, so the same pair may react faster in another way, and its molecules may never have been made. Each is taken as a monomer, though some, such as BH3 and many of Al's, dimerise. Formulas show which atoms are joined, and no multiple bonds.", "method": {"program": "PySCF 2.15.1, in Gaussian basis sets with density fitting. Elements beyond Kr have scalar-relativistic core potentials, and lighter ones no relativity.", "search": "The learned potential OrbMol-v2 searched each molecule's shapes, conformers and spins. It sought the path from random guesses with the bonds half made, and by drawing the free molecules together, and followed each saddle down on both sides. Isomers of one complex are taken to interconvert freely.", "structures": "The lowest few forms of each molecule and the lowest path's saddles were relaxed in ωB97X-D3(BJ), in def2-TZVP with def2-SVP on C and H. So were that path's intermediates, and the reactants' complex and the deepest one where the potential binds them by over 34 kJ/mol, in one whole spin. That functional also gave the harmonic vibrations (by finite differences), the dipoles, the Mayer bond orders and the Hirshfeld charges, whose free atoms are spherical, spin-restricted Hartree–Fock ones.", "energies": "Single points on those structures in def2-TZVPD, with no counterpoise correction. ωB97M-V is the main method, and each molecule has the spin that is lowest in it. Open shells are unrestricted, and so is a singlet saddle, pair's complex or molecule with a partly filled d shell, where ωB97X-D3(BJ) finds that lower. Those states were tested for stability only in that functional, from which the others start. The d⁰ molecules of Cr, Ru and Os were tested too, unless a doubt says otherwise, but are taken as open shells only where all four functionals prefer that by 8 kJ/mol or more, since exact exchange favours it. Other singlet molecules are restricted and untested. r²SCAN has no exact exchange, and usually puts barriers too low. Spin–orbit coupling is left out, but for the levels of free O, OH and halogen atoms, which are from separate first-order PBE0 runs in our DFT code.", "CCSD(T)": "On restricted Hartree–Fock orbitals with a frozen core, in def2-TZVPP, plus MP2's change on going to def2-QZVPP. It isn't extrapolated to a complete basis. Transition metals' outer s and p shells, and the d shells of Ga to Br and In to I, are correlated in these valence bases with no counterpoise correction, which overbinds their saddles and complexes (by up to 26 kJ/mol, or 39%, in a few tests in MP2).", "thermal_terms": "Ideal gases at 1 bar, of rigid rotors with unscaled harmonic vibrations, each in one conformer. The entropy of modes under about 100 cm⁻¹ is damped by Grimme's formula. All the methods share these terms.", "rates": "Transition-state theory from the free reactants over each saddle, with Eckart's tunnelling. That is in series with their meeting, as hard spheres 5 Å across, and with the products' parting, by detailed balance with such a meeting (or for a single product, with its falling apart at kT/h). They're forward rates, in the limit of high pressure, with any complex in a steady state. An error of 10 kJ/mol changes one eightfold at 300 °C. The shared entropies' error can be tenfold too, and isn't in the spread."}, "known_errors": ["Against measurements on small molecules, ωB97M-V missed three of our five marks. Its reaction enthalpies are off by 7 kJ/mol on average (8%) in 27 cases with no transition metal, which passed, and by 20 (24%) in 14 with one, which missed. Its 16 rates of abstraction are off threefold on average, which passed. Its 12 other rates are off twentyfold, and their changes between like cases by 106%, which missed. The worst are its only two of transition metals: Ti(NMe2)4 with NH3 is ten million times too slow, for no known reason, and Fe(CO)4 with H2, which changes spin, 20,000 times too fast. Its 20 activation energies are off by 7 kJ/mol (42%), which missed. In that order CCSD(T), which lacks that Ti case, is off by 6%, 16%, elevenfold, eightfold and 21%. Four more cases have no calculated rate. Nearly all the rates are of silanes and germanes, and none is of Mo, W, Ru, Rh or Ir, nor of an exchange between centres, a silylation, an addition to an oxo or a transfer of O.", "In 47 random cases with a rate, most of them small, a separate search from other random starts gave one over ten times higher in 1 (2%), by 300,000 times, and over ten times lower in 2.", "DFT refines only the potential's lowest saddle for a stage, unless that fails. "], "molecules": {"RhH(CO)3": {"spin": "singlet", "charges_e": ["Rh +0.07"], "dipole_D": 0.82, "symmetry_number": 2}, "HCl": {"spin": "singlet", "reacting_bonds": ["Cl–H 1.28 Å, order 0.99"], "charges_e": ["Cl -0.13"], "dipole_D": 1.26, "symmetry_number": 1}, "RhH2Cl(CO)3": {"spin": "singlet", "reacting_bonds": ["Rh–Cl 2.42 Å, order 0.83", "Rh–H 1.56 Å, order 0.82"], "charges_e": ["Rh +0.25"], "dipole_D": 4.45, "symmetry_number": 1}}, "the_parted_bond_in_the_product": "Cl–H 2.92 Å, order 0.00", "reaction_enthalpy_at_298_K_kJ_mol": {"ωB97M-V": -36.7, "PW6B95-D3(BJ)": -20.1, "PBE0-D3(BJ)": -26.0, "r²SCAN-D4": -37.8, "CCSD(T)": -31.4, "range": "17.7 kJ/mol, 58% of their mean size", "signs": "agree"}, "of_which_zero_point_kJ_mol": 12.0, "reaction_entropy_at_298_K_J_mol_K": -145.6, "ωB97M-V_reaction_free_energy_at_1_bar_kJ_mol": {"100 °C": 18.1, "200 °C": 33.3, "300 °C": 48.5, "400 °C": 63.8}, "paths": [{"whole_spin": "singlet", "tries": 192, "path": "The lowest found. A lower one may exist.", "stages": [{"saddle_between": "the reactants' complex and the product, by descents in DFT", "imaginary_mode_cm-1": "769i", "enthalpy_over_the_free_reactants_at_298_K_kJ_mol": {"ωB97M-V": 46.2, "PW6B95-D3(BJ)": 53.6, "PBE0-D3(BJ)": 43.1, "r²SCAN-D4": 27.4, "CCSD(T)": 43.4, "range": "26.2 kJ/mol, 61% of their mean size", "signs": "agree"}, "of_which_zero_point_kJ_mol": 2.4, "entropy_at_298_K_J_mol_K": -136.3, "parting": ["Cl–H 1.62 Å, order 0.42"], "forming": ["Rh–Cl 2.47 Å, order 0.58", "Rh–H 1.65 Å, order 0.49"], "charge_on_the_first_reactants_atoms_e": 0.18, "structure_Å": "Rh 0.00 0.00 0.00; C -0.13 0.26 -1.86; O -0.18 0.43 -2.99; C -1.88 -0.66 0.33; O -2.92 -1.07 0.51; C -0.04 1.74 1.07; O 0.02 2.73 1.60; H 1.48 0.39 -0.31; Cl 0.92 -1.74 1.49; H 0.60 -1.53 -0.09"}]}], "rates": {"°C": [100, 200, 300, 400], "log10_rate_constant_cm3_per_molecule_and_s": {"ωB97M-V": [-19.9, -18.4, -17.5, -16.8], "PW6B95-D3(BJ)": [-20.9, -19.2, -18.1, -17.3], "PBE0-D3(BJ)": [-19.4, -18.1, -17.2, -16.5], "r²SCAN-D4": [-17.2, -16.4, -15.7, -15.3], "CCSD(T)": [-19.5, -18.1, -17.2, -16.5], "range": [3.7, 2.8, 2.4, 2.0]}, "ωB97M-V_log10_chance_per_collision": [-10.5, -9.1, -8.2, -7.5], "ωB97M-V_limited_at_300_°C_by": "a saddle", "ωB97M-V_tunnelling_factor_at_the_highest_saddle": [1.5, 1.3, 1.2, 1.1]}, "doubts": ["A single product has to lose its energy in collisions, so at a reactor's low pressure the rate can be far lower, or the product may fall apart in another way."], "run_times": ["search over shapes, conformers and spins, with the learned potential OrbMol-v2, 3 runs (2 to 10 atoms): 10 to 55 s each on 4 vCPUs (AMD EPYC).", "ωB97X-D3(BJ) relaxations and vibrations, and single points in four functionals, in PySCF (8 atoms): 1,799 s on 16 vCPUs (Intel Xeon).", "ωB97X-D3(BJ) relaxations and vibrations, and single points in four functionals, in PySCF (2 atoms): 8 s on 4 vCPUs (AMD EPYC).", "ωB97X-D3(BJ) relaxations and vibrations, and single points in four functionals, in PySCF (10 atoms): 672 s on 8 vCPUs (AMD EPYC).", "search for a reaction's path, with the learned potential OrbMol-v2, 2 runs (10 atoms): 134 to 406 s each on 16 vCPUs (AMD EPYC, Intel Xeon).", "ωB97X-D3(BJ) saddle search and vibrations, and single points in four functionals, in PySCF (10 atoms): 1,323 s on 8 vCPUs (AMD EPYC).", "CCSD(T) in a triple-zeta basis, and MP2 in that and a quadruple-zeta one, in PySCF, 3 runs (8 to 10 atoms): 935 to 2,200 s each on 16 vCPUs (AMD EPYC).", "CCSD(T) in a triple-zeta basis, and MP2 in that and a quadruple-zeta one, in PySCF (2 atoms): 4 s on 4 vCPUs (AMD EPYC)."]}